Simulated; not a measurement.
{"formula": "Y3Pd8In", "space_group": "R3m", "property": "orbital make-up of the electronic states", "method": {"name": "r²SCAN, with Löwdin's projections of the states", "program": "our DFT code", "known_error": "In our tests on 61 crystals, our DFT code and VASP agreed within 0.05 eV on a centre and 1 point on a share nine times in ten, but another choice of orbitals often changes a share by 10 to 60% of itself, and typically moves a centre by 0.1 eV, or by 0.3 for an early metal's d and 0.7 for a metal's p."}, "notes": ["Our DFT code projects the states on free atoms' orbitals, made orthogonal by Löwdin's method, and our own script averages over energy, so counts and shares are approximate.", "A shell's centre is the mean energy of the middle 80% of its filled states, over all its element's atoms, and its marks are the means around their 10% and 90% points. Its count includes its share of the bonds, so a formally empty shell has one too.", "Energies are from the Fermi level, and states are counted down to −12 eV, or −17 for Y 4d, In 5s and In 5p. A shell may have gaps between its marks, so its centre is a mean and needn't be a level. Weight in a distant band can pull a mark far out, and the centre too.", "Densities of states are of both spins, and are converged to about 5%, except beside narrow peaks and in dips. Those at the Fermi level are averaged over about 0.1 eV, so beside a steep edge they take in its tail.", "The rest of the states lies in shells that aren't named, such as most elements' outer s, or in no orbital, as between the atoms. Most metals' empty p shells aren't projected on, so their neighbours' counts and shares take in part of that weight.", "The d shell of Y is wide enough to take in part of the neighbours' states, so its weight in the filled states and at the Fermi level can be too high.", "These states are calculated without spin–orbit coupling, which would split In 5p."], "values": {"filled_shells": {"Y 4d": {"electrons_per_atom": 1.9, "centre_eV": -2.75, "lower_mark_eV": -4.8, "upper_mark_eV": -0.5}, "Pd 4d": {"electrons_per_atom": 9.3, "centre_eV": -3.08, "lower_mark_eV": -4.7, "upper_mark_eV": -1.3}, "In 5s": {"electrons_per_atom": 1.3, "centre_eV": -5.66, "lower_mark_eV": -7.4, "upper_mark_eV": -1.1}, "In 5p": {"electrons_per_atom": 2.0, "centre_eV": -3.26, "lower_mark_eV": -5.1, "upper_mark_eV": -0.4}}, "states_at_the_fermi_level_per_eV_per_atom": 0.6, "mean_states_per_eV_per_atom_in_ranges_from_the_fermi_level": {"−1.5 to 0 eV": 0.68, "−0.3 to 0 eV": 0.58, "0 to 0.3 eV": 0.54, "0 to 1.5 eV": 0.58}, "shares_at_the_fermi_level_percent": {"Pd 4d": 37, "Y 4d": 28, "In 5p": 12, "In 5s": 1, "the rest": 22}, "states_at_the_fermi_level_per_eV_per_atom_of_its_element": {"Y 4d": 0.67, "Pd 4d": 0.34, "In 5s": 0.049, "In 5p": 0.88}}, "structure": {"cell": {"a": 5.381, "c": 26.433}, "sites": [["Y", "3a", 0, 0, 0], ["Y", "3a", 0, 0, 0.1295], ["Y", "3a", 0, 0, 0.5163], ["Pd", "3a", 0, 0, 0.3182], ["Pd", "3a", 0, 0, 0.8182], ["Pd", "9b", 0.166, 0.834, 0.4026], ["Pd", "9b", 0.1678, 0.8322, 0.9012], ["In", "3a", 0, 0, 0.6394]], "relaxed_in": "r²SCAN", "starting_structure": "a guess, made by putting other elements into a known structure and scaling its cell"}, "ground_state": {"method": "r²SCAN", "program": "our DFT code", "energy_above_hull_meV_per_atom": 122, "magnetic_order": "none"}, "notes_on_the_results": {"notes": ["Within 1.5 eV of the Fermi level the density of states, per eV and atom and averaged over about 0.1 eV, is highest (1.38) at the lower end of that range. Within 1.5 eV of the Fermi level it is lowest (0.36) at +0.75 eV."]}, "run_times": {"this_property": ["Our DFT code, r²SCAN single point with density of states (12 atoms, 8×8×8 k-mesh, 14×14×14 k-mesh for the density of states): 78 s on 16 vCPUs (AMD EPYC)."]}}